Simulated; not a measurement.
{"material": "Pm-3m BaSnO₃(110) on Fd-3m Gd₂Ti₂O₇(110)", "family": "junctions of semiconductors and insulators", "design": {"substrate": "Gd2Ti2O7", "film": "BaSnO3", "fit": 1}, "method": "One abrupt interface between two stoichiometric slabs in vacuum, at 0 K, with the film strained to the substrate. Indices are on the axes of each space group's standard setting. Each crystal was relaxed beforehand in r²SCAN+rVV10 in VASP. The learned potential PET-MAD ranked its faces and endings, and with D3 chose the arrangement, and but for magnetic metals and some other magnets set the film's thinning and inner displacements and each slab's far face, which DFT holds as they are. r²SCAN+rVV10 in our DFT code (PAW, 480 eV, dipole correction) relaxed up to 6 Å on each side of the interface, and the same atoms of each slab alone, for up to three pairs of endings. The values are those of the pair with the highest work of separation less the cost of its two cuts, which is the potential's less what the bare slabs gain in DFT. Band edges are those of the unstrained bulk crystals in HSE06, plus any spin–orbit shift from r²SCAN in VASP, lined up by the atoms' potentials in each slab's middle, and followed to the interface along any field there.", "check_against_measurements": {"summary": "The valence offsets were compared with published measurements on 103 pairs, whatever face was measured, and the conduction offsets on 40, many of them derived from measured gaps. They were 0.91 and 0.93 eV off (root mean square). Half of the valence offsets were within 0.38 eV, but 19 missed by over 1 eV, and the worst by 3.9 eV. Sorted afterwards, those with a face that is said to be made neutral by a partly filled plane, or with a warning of a field, did no better than predicting no change, and those with a gap of over 6 eV were about 1.2 eV off. The work and the dipole are unchecked. About a fifth of the library was added after this comparison: most of its magnets, ordered alloys and semimetals, every crystal of over 24 atoms, and those with Pr, Nd or a noble gas.", "properties": {"valence offset": {"bar": "missed, with a mean error in a change of 0.92 eV, against a bar of 0.35 and 1.76 for predicting no change", "least_change_taken_as_resolved": "0.95 eV"}, "conduction offset": {"bar": "missed, with a mean error in a change of 0.70 eV, against a bar of 0.35 and 1.42 for predicting no change", "least_change_taken_as_resolved": "0.95 eV"}}}, "known_limit": "Where our DFT code holds a lanthanide's 4f shell in the core, it uses pslibrary's PAW files with an added f projector. That projector was set by agreement with VASP, so a repeat in VASP isn't wholly independent.", "warnings": ["The 4f electrons of Gd are held in the core, as for a trivalent atom, by pslibrary's PAW files with an added f projector that was set by agreement with VASP.", "Nothing tests how far the two crystals would react in time, or whether this interface could be grown. Other faces, endings or oxygen contents can give very different values."], "caution": "Some of these results are doubtful; see the notes after them.", "substrate": {"formula": "Gd2Ti2O7", "space_group": "Fd-3m", "lattice_lengths_A": [10.132, 10.132, 10.132], "face": "(110)", "cells_in_the_ending": 1, "outer_planes_before_relaxing": "O₂, GdTi at 0.3 Å, O₂ at 0.7 Å, Gd₂Ti₂O₆ at 2.1 Å (the cut goes through a plane of O₄, and leaves it partly filled, with O₂)", "on_the_relaxed_bare_face": "each element's outermost atom lies at a depth of 0.0 Å for O, 0.3 Å for Gd and 0.4 Å for Ti", "hse06_gap_eV": 4.49, "r2scan_rvv10_gap_without_spin_orbit_coupling_eV": 3.29, "spin_orbit_coupling_included": true, "bare_ionisation_energy_eV": 6.95, "bare_electron_affinity_eV": 2.46}, "film": {"formula": "BaSnO3", "space_group": "Pm-3m", "lattice_lengths_A": [4.123, 4.123, 4.123], "face": "(110)", "cells_in_the_ending": 1, "outer_planes_before_relaxing": "O, BaSnO at 1.5 Å, O₂ at 2.9 Å (the cut goes through a plane of O₂, and leaves it partly filled, with O)", "on_the_relaxed_bare_face": "each element's outermost atom lies at a depth of 0.0 Å for O, 1.0 Å for Ba and 1.2 Å for Sn", "note": "The lattice lengths are the unstrained crystal's, and the bare levels the strained film's.", "hse06_gap_eV": 2.58, "r2scan_rvv10_gap_without_spin_orbit_coupling_eV": 1.63, "spin_orbit_coupling_included": true, "bare_ionisation_energy_eV": 7.58, "bare_electron_affinity_eV": 5.0}, "fit": "3 cells of BaSnO₃(110) on 1 of Gd₂Ti₂O₇(110), with [1-11] along [1-10], in 72.6 Å² and 237 atoms; the film is strained by +0.3% and +0.3% in the plane and −0.1% along its normal", "values": {"valence_offset_eV": -0.19, "conduction_offset_eV": -2.09, "work_of_separation_J_per_m2": 1.45, "shortest_distance_across_A": 1.81, "interface_dipole_eV": 0.45, "alignment": "staggered (type II), with the lower conduction edge in BaSnO₃ and the higher valence edge in Gd₂Ti₂O₇"}, "standard_errors": {}, "definitions": {"valence_offset_eV": "The film's valence edge less the substrate's.", "conduction_offset_eV": "The film's conduction edge less the substrate's.", "work_of_separation_J_per_m2": "The energy to part the interface into two relaxed slabs, with the film still strained.", "shortest_distance_across_A": "The shortest distance between an atom of the substrate and one of the film.", "interface_dipole_eV": "How far joining raises the film's levels against the substrate's, from where a common vacuum level puts them."}, "search": ["the learned potential PET-MAD, with D3's dispersion, relaxed 32 placings, and has a work of separation of 1.55 J/m² for this one", "Gd₂Ti₂O₇ ends, before relaxing and in one cell of its face, in O₂, GdTi at 0.3 Å, O₂ at 0.7 Å, Gd₂Ti₂O₆ at 2.1 Å (the cut goes through a plane of O₄, and leaves it partly filled, with O₂)", "BaSnO₃ ends, before relaxing and in one cell of its face, in O, BaSnO at 1.5 Å, O₂ at 2.9 Å (the cut goes through a plane of O₂, and leaves it partly filled, with O)", "the potential has no spin, and was given Y in place of Gd"], "other_endings": [], "bonding": "shortest distance across 1.81 Å (O–Ti, the film's atom first); contacts within 1.17 times their covalent radii and 0.7 Å of both atoms' shortest: O–Ti 1.4 per nm² at 1.81 Å, Sn–O 1.4 per nm² at 2.01 Å, O–Gd 4.1 per nm² at 2.31–2.81 Å, Ba–O 4.1 per nm² at 2.48–3.15 Å", "structure": {"cell_A": [[7.165, 0.0, 0.0], [0.0, 10.132, 0.0], [0.0, 0.0, 56.0]], "symbols": "O O Gd Ti O O Gd Gd Ti Ti O O O O O O O O O O Gd Gd Ti Ti O O O O Gd Gd Ti Ti O O O O O O O O O O Gd Gd Ti Ti O O O O Gd Gd Ti Ti O O O O O O O O O O Gd Gd Ti Ti O O O O Gd Gd Ti Ti O O O O O O O O O O Gd Gd Ti Ti O O O O Gd Gd Ti Ti O O O O O O O O O O Gd Gd Ti Ti O O O O Gd Gd Ti Ti O O O O O O O O Gd Ti O O O Ba Sn O O O Ba Sn O O O Ba Sn O O O Ba Sn O O O Ba Sn O O O Ba Sn O O O Ba Sn O O O Ba Sn O O O Ba Sn O O O Ba Sn O O O Ba Sn O O O Ba Sn O O O Ba Sn O O O Ba Sn O O O Ba Sn O O O Ba Sn O O O Ba Sn O O O Ba Sn O O O Ba Sn O O O Ba Sn O O O Ba Sn O O", "substrate_atoms": 132, "positions_from_the_learned_potential_A": [[2.02, 7.67, 6.76], [5.14, 7.67, 6.76], [7.16, 9.12, 7.08], [3.58, 8.65, 7.11], [5.0, 0.04, 7.29], [2.17, 0.04, 7.29], [5.36, 6.44, 8.73], [1.81, 6.44, 8.73], [5.28, 1.11, 8.79], [1.88, 1.1, 8.79], [7.16, 7.86, 8.77], [3.58, 5.24, 8.71], [3.58, 1.97, 8.7], [0.0, 0.84, 8.42], [3.58, 8.11, 8.82], [7.16, 4.92, 8.64], [5.14, 10.13, 10.22], [5.71, 2.63, 10.01], [1.45, 2.63, 10.01], [2.02, 10.12, 10.22], [3.58, 3.73, 10.21], [0.0, 8.75, 10.71], [3.58, 8.81, 10.68], [0.0, 3.93, 10.19], [2.13, 7.63, 10.87], [1.45, 5.11, 10.83], [5.72, 5.11, 10.82], [5.04, 7.63, 10.87], [1.73, 1.42, 12.28], [5.43, 1.41, 12.29], [1.81, 6.25, 12.3], [5.38, 6.26, 12.3], [3.58, 2.61, 12.21], [7.16, 0.07, 12.33], [7.16, 7.16, 12.31], [3.58, 5.59, 12.34], [7.16, 3.01, 12.27], [3.58, 9.74, 12.27], [1.46, 5.07, 13.73], [2.12, 7.6, 13.73], [5.04, 7.6, 13.73], [5.7, 5.07, 13.73], [0.0, 8.87, 14.06], [3.58, 3.8, 14.06], [0.0, 3.8, 14.06], [3.58, 8.87, 14.06], [5.7, 2.53, 14.39], [5.04, 0.0, 14.39], [2.12, 0.0, 14.39], [1.46, 2.53, 14.39], [5.37, 6.33, 15.85], [1.79, 6.33, 15.85], [5.37, 1.27, 15.85], [1.79, 1.27, 15.85], [0.0, 7.6, 15.85], [3.58, 5.07, 15.85], [3.58, 2.07, 15.85], [0.0, 0.47, 15.85], [3.58, 8.07, 15.85], [0.0, 4.6, 15.85], [5.04, 0.0, 17.31], [5.7, 2.53, 17.31], [1.46, 2.53, 17.31], [2.12, 0.0, 17.31], [3.58, 3.8, 17.65], [0.0, 8.87, 17.65], [3.58, 8.87, 17.65], [0.0, 3.8, 17.65], [2.12, 7.6, 17.98], [1.46, 5.07, 17.98], [5.7, 5.07, 17.98], [5.04, 7.6, 17.98], [1.79, 1.27, 19.44], [5.37, 1.27, 19.44], [1.79, 6.33, 19.44], [5.37, 6.33, 19.44], [3.58, 2.53, 19.44], [0.0, 0.0, 19.44], [0.0, 7.13, 19.44], [3.58, 5.53, 19.44], [0.0, 3.0, 19.44], [3.58, 9.66, 19.44], [1.46, 5.07, 20.9], [2.12, 7.6, 20.9], [5.04, 7.6, 20.9], [5.7, 5.07, 20.9], [0.0, 8.87, 21.23], [3.58, 3.8, 21.23], [0.0, 3.8, 21.23], [3.58, 8.87, 21.23], [5.7, 2.53, 21.56], [5.04, 0.0, 21.56], [2.12, 0.0, 21.56], [1.46, 2.53, 21.56], [5.31, 6.45, 22.99], [1.81, 6.43, 22.92], [5.38, 1.23, 22.98], [1.79, 1.21, 23.02], [0.0, 7.65, 23.05], [3.55, 5.11, 22.97], [3.58, 2.07, 22.97], [7.16, 0.47, 23.0], [3.57, 8.08, 23.0], [0.04, 4.63, 22.99], [5.05, 0.06, 24.51], [5.68, 2.56, 24.4], [1.41, 2.61, 24.32], [2.19, 0.04, 24.49], [3.48, 3.68, 24.67], [0.04, 8.9, 24.98], [3.63, 9.02, 25.03], [7.14, 3.68, 24.65], [2.15, 7.69, 25.22], [1.41, 5.04, 25.18], [5.66, 5.09, 24.95], [5.06, 7.68, 25.14], [1.94, 1.01, 27.18], [5.38, 1.3, 26.56], [1.72, 6.31, 26.41], [5.45, 6.2, 26.32], [3.59, 2.6, 26.45], [0.04, 0.13, 26.61], [7.16, 7.09, 26.53], [3.59, 5.67, 26.47], [7.0, 3.0, 26.55], [3.71, 9.74, 26.74], [1.53, 5.44, 28.17], [5.84, 5.1, 27.79], [3.71, 4.13, 28.14], [0.32, 3.97, 28.03], [4.58, 1.92, 28.81], [1.81, 2.89, 28.34], [6.55, 3.47, 49.24], [1.58, 2.48, 48.23], [5.33, 2.6, 47.99], [3.86, 4.09, 48.08], [3.96, 1.63, 46.8], [6.36, 3.33, 46.42], [4.07, 4.24, 45.12], [2.89, 0.88, 45.17], [1.72, 2.58, 45.17], [6.48, 3.41, 43.7], [4.09, 1.72, 43.7], [1.7, 2.57, 42.24], [5.28, 2.57, 42.24], [4.09, 4.26, 42.24], [4.09, 1.72, 40.79], [6.48, 3.41, 40.79], [4.09, 4.26, 39.33], [2.9, 0.88, 39.33], [1.7, 2.57, 39.33], [6.48, 3.41, 37.87], [4.09, 1.72, 37.87], [1.7, 2.57, 36.42], [5.28, 2.57, 36.42], [4.09, 4.26, 36.42], [4.09, 1.72, 34.96], [6.48, 3.41, 34.96], [4.08, 4.25, 33.54], [2.92, 0.85, 33.53], [1.71, 2.58, 33.53], [6.32, 3.34, 32.2], [4.03, 1.63, 31.95], [1.69, 2.43, 30.8], [5.32, 2.49, 30.59], [3.93, 4.18, 30.43], [6.79, 3.55, 29.63], [1.78, 0.09, 49.24], [3.97, 9.24, 48.23], [0.56, 9.35, 47.99], [6.25, 0.71, 48.08], [6.35, 8.39, 46.8], [1.58, 10.08, 46.42], [6.46, 0.86, 45.12], [5.28, 7.63, 45.17], [4.11, 9.33, 45.17], [1.7, 0.03, 43.7], [6.48, 8.48, 43.7], [4.09, 9.32, 42.24], [0.51, 9.32, 42.24], [6.48, 0.88, 42.24], [6.48, 8.48, 40.79], [1.7, 0.03, 40.79], [6.48, 0.88, 39.33], [5.28, 7.63, 39.33], [4.09, 9.32, 39.33], [1.7, 0.03, 37.87], [6.48, 8.48, 37.87], [4.09, 9.32, 36.42], [0.51, 9.32, 36.42], [6.48, 0.88, 36.42], [6.48, 8.48, 34.96], [1.7, 0.03, 34.96], [6.45, 0.86, 33.54], [5.27, 7.65, 33.49], [4.11, 9.32, 33.56], [1.69, 10.09, 32.17], [6.33, 8.43, 31.84], [4.05, 9.35, 30.09], [0.59, 9.38, 30.66], [6.44, 0.76, 30.66], [1.73, 0.05, 29.22], [4.16, 6.85, 49.24], [6.36, 5.86, 48.23], [2.94, 5.98, 47.99], [1.47, 7.47, 48.08], [1.58, 5.01, 46.8], [3.97, 6.71, 46.42], [1.68, 7.62, 45.12], [0.5, 4.25, 45.17], [6.49, 5.96, 45.17], [4.09, 6.79, 43.7], [1.7, 5.1, 43.7], [6.48, 5.94, 42.24], [2.9, 5.94, 42.24], [1.7, 7.63, 42.24], [1.7, 5.1, 40.79], [4.09, 6.79, 40.79], [1.7, 7.63, 39.33], [0.51, 4.26, 39.33], [6.48, 5.94, 39.33], [4.09, 6.79, 37.87], [1.7, 5.1, 37.87], [6.48, 5.94, 36.42], [2.9, 5.94, 36.42], [1.7, 7.63, 36.42], [1.7, 5.1, 34.96], [4.09, 6.79, 34.96], [1.7, 7.63, 33.56], [0.48, 4.26, 33.5], [6.49, 5.97, 33.46], [4.01, 6.71, 32.18], [1.61, 5.02, 31.89], [6.33, 6.0, 30.52], [2.86, 6.06, 30.66], [1.48, 7.56, 30.63], [4.03, 6.78, 29.28]], "relaxed_positions_A": [[2.02, 7.67, 6.76], [5.14, 7.67, 6.76], [7.16, 9.12, 7.08], [3.58, 8.65, 7.11], [5.0, 0.04, 7.29], [2.17, 0.04, 7.29], [5.36, 6.44, 8.73], [1.81, 6.44, 8.73], [5.28, 1.11, 8.79], [1.88, 1.1, 8.79], [7.16, 7.86, 8.77], [3.58, 5.24, 8.71], [3.58, 1.97, 8.7], [0.0, 0.84, 8.42], [3.58, 8.11, 8.82], [7.16, 4.92, 8.64], [5.14, 10.13, 10.22], [5.71, 2.63, 10.01], [1.45, 2.63, 10.01], [2.02, 10.12, 10.22], [3.58, 3.73, 10.21], [0.0, 8.75, 10.71], [3.58, 8.81, 10.68], [0.0, 3.93, 10.19], [2.13, 7.63, 10.87], [1.45, 5.11, 10.83], [5.72, 5.11, 10.82], [5.04, 7.63, 10.87], [1.73, 1.42, 12.28], [5.43, 1.41, 12.29], [1.81, 6.25, 12.3], [5.38, 6.26, 12.3], [3.58, 2.61, 12.21], [7.16, 0.07, 12.33], [7.16, 7.16, 12.31], [3.58, 5.59, 12.34], [7.16, 3.01, 12.27], [3.58, 9.74, 12.27], [1.46, 5.07, 13.73], [2.12, 7.6, 13.73], [5.04, 7.6, 13.73], [5.7, 5.07, 13.73], [0.0, 8.87, 14.06], [3.58, 3.8, 14.06], [0.0, 3.8, 14.06], [3.58, 8.87, 14.06], [5.7, 2.53, 14.39], [5.04, 0.0, 14.39], [2.12, 0.0, 14.39], [1.46, 2.53, 14.39], [5.37, 6.33, 15.85], [1.79, 6.33, 15.85], [5.37, 1.27, 15.85], [1.79, 1.27, 15.85], [0.0, 7.6, 15.85], [3.58, 5.07, 15.85], [3.58, 2.07, 15.85], [0.0, 0.47, 15.85], [3.58, 8.07, 15.85], [0.0, 4.6, 15.85], [5.04, 0.0, 17.31], [5.7, 2.53, 17.31], [1.46, 2.53, 17.31], [2.12, 0.0, 17.31], [3.58, 3.8, 17.65], [0.0, 8.87, 17.65], [3.58, 8.87, 17.65], [0.0, 3.8, 17.65], [2.12, 7.6, 17.98], [1.46, 5.07, 17.98], [5.7, 5.07, 17.98], [5.04, 7.6, 17.98], [1.79, 1.27, 19.44], [5.37, 1.27, 19.44], [1.79, 6.33, 19.44], [5.37, 6.33, 19.44], [3.58, 2.53, 19.44], [0.0, 0.0, 19.44], [0.0, 7.13, 19.44], [3.58, 5.53, 19.44], [0.0, 3.0, 19.44], [3.58, 9.66, 19.44], [1.46, 5.07, 20.9], [2.12, 7.6, 20.9], [5.04, 7.6, 20.9], [5.7, 5.07, 20.9], [0.0, 8.87, 21.23], [3.58, 3.8, 21.23], [0.0, 3.8, 21.23], [3.58, 8.87, 21.23], [5.7, 2.53, 21.56], [5.04, 0.0, 21.56], [2.12, 0.0, 21.56], [1.46, 2.53, 21.56], [5.32, 6.46, 23.01], [1.81, 6.43, 22.94], [5.38, 1.23, 22.97], [1.79, 1.21, 23.02], [0.0, 7.67, 23.08], [3.56, 5.11, 22.99], [3.58, 2.04, 22.99], [7.16, 0.48, 23.02], [3.57, 8.1, 23.01], [0.02, 4.62, 23.01], [5.04, 0.06, 24.52], [5.68, 2.55, 24.43], [1.4, 2.6, 24.33], [2.18, 0.05, 24.53], [3.47, 3.68, 24.69], [0.04, 8.91, 25.01], [3.63, 9.02, 25.04], [7.14, 3.69, 24.67], [2.15, 7.69, 25.23], [1.42, 5.05, 25.18], [5.67, 5.08, 24.99], [5.06, 7.68, 25.17], [1.93, 1.01, 27.22], [5.37, 1.32, 26.55], [1.74, 6.31, 26.42], [5.45, 6.21, 26.36], [3.56, 2.62, 26.53], [0.01, 0.09, 26.72], [7.17, 7.09, 26.55], [3.59, 5.7, 26.5], [7.03, 3.01, 26.58], [3.71, 9.72, 26.78], [1.53, 5.43, 28.2], [5.84, 5.11, 27.83], [3.69, 4.16, 28.22], [0.31, 3.97, 28.08], [4.55, 1.89, 28.89], [1.78, 2.88, 28.42], [6.56, 3.45, 49.31], [1.59, 2.47, 48.3], [5.34, 2.58, 48.06], [3.86, 4.08, 48.15], [3.97, 1.62, 46.87], [6.37, 3.31, 46.49], [4.07, 4.23, 45.18], [2.9, 0.86, 45.23], [1.72, 2.56, 45.24], [6.49, 3.4, 43.77], [4.1, 1.71, 43.77], [1.71, 2.55, 42.31], [5.29, 2.55, 42.31], [4.1, 4.24, 42.31], [4.1, 1.71, 40.85], [6.49, 3.4, 40.85], [4.1, 4.24, 39.4], [2.9, 0.86, 39.4], [1.71, 2.55, 39.4], [6.49, 3.4, 37.94], [4.1, 1.71, 37.94], [1.71, 2.55, 36.48], [5.29, 2.55, 36.48], [4.1, 4.24, 36.48], [4.1, 1.71, 35.03], [6.49, 3.4, 35.03], [4.09, 4.23, 33.59], [2.94, 0.84, 33.58], [1.73, 2.57, 33.61], [6.34, 3.32, 32.26], [4.05, 1.63, 32.03], [1.69, 2.41, 30.86], [5.33, 2.47, 30.65], [3.93, 4.18, 30.54], [6.77, 3.54, 29.69], [1.78, 0.08, 49.31], [3.98, 9.22, 48.3], [0.56, 9.34, 48.06], [6.25, 0.7, 48.15], [6.36, 8.37, 46.87], [1.59, 10.07, 46.49], [6.46, 0.85, 45.18], [5.29, 7.62, 45.23], [4.11, 9.32, 45.24], [1.71, 0.02, 43.77], [6.49, 8.46, 43.77], [4.1, 9.31, 42.31], [0.52, 9.31, 42.31], [6.49, 0.86, 42.31], [6.49, 8.46, 40.85], [1.71, 0.02, 40.85], [6.49, 0.86, 39.4], [5.29, 7.62, 39.4], [4.1, 9.31, 39.4], [1.71, 0.02, 37.94], [6.49, 8.46, 37.94], [4.1, 9.31, 36.48], [0.52, 9.31, 36.48], [6.49, 0.86, 36.48], [6.49, 8.46, 35.03], [1.71, 0.02, 35.03], [6.45, 0.85, 33.59], [5.28, 7.64, 33.54], [4.11, 9.3, 33.68], [1.67, 10.09, 32.26], [6.35, 8.43, 31.91], [4.12, 9.34, 29.88], [0.62, 9.36, 30.74], [6.47, 0.75, 30.73], [1.76, 0.02, 29.3], [4.17, 6.83, 49.31], [6.36, 5.84, 48.3], [2.95, 5.96, 48.06], [1.48, 7.45, 48.15], [1.58, 5.0, 46.87], [3.98, 6.69, 46.49], [1.69, 7.6, 45.18], [0.51, 4.24, 45.23], [6.5, 5.94, 45.24], [4.1, 6.77, 43.77], [1.71, 5.09, 43.77], [6.49, 5.93, 42.31], [2.9, 5.93, 42.31], [1.71, 7.62, 42.31], [1.71, 5.09, 40.85], [4.1, 6.77, 40.85], [1.71, 7.62, 39.4], [0.52, 4.24, 39.4], [6.49, 5.93, 39.4], [4.1, 6.77, 37.94], [1.71, 5.09, 37.94], [6.49, 5.93, 36.48], [2.9, 5.93, 36.48], [1.71, 7.62, 36.48], [1.71, 5.09, 35.03], [4.1, 6.77, 35.03], [1.71, 7.62, 33.63], [0.49, 4.24, 33.56], [6.5, 5.96, 33.55], [4.02, 6.69, 32.25], [1.62, 5.02, 31.97], [6.34, 5.98, 30.58], [2.87, 6.05, 30.74], [1.49, 7.54, 30.71], [4.03, 6.72, 29.33]], "largest_force_eV_per_A": 0.034}, "notes_on_the_results": {"warnings": ["Gd₂Ti₂O₇'s bare levels, and so the dipole, are those of its partly filled plane, and may be far from a real surface's. So may the line-up, where the crystals hardly bond.", "BaSnO₃'s bare levels, and so the dipole, are those of its partly filled plane, and may be far from a real surface's. So may the line-up, where the crystals hardly bond.", "The joined cell has rearranged, moving an atom of O in Gd₂Ti₂O₇ by 1.3 Å, and another search could end elsewhere.", "The crystals have begun to react or mix, and the values include that. These atoms have lost at least half of their shortest bonds to their own crystal, and are bonded to the other: 1 O of Gd₂Ti₂O₇ (from Ti to Sn)."]}, "run_times": ["structure search with the learned potential PET-MAD and D3 (237 atoms): 1,070 s on 16 vCPUs (Intel Xeon).", "r²SCAN+rVV10 potentials and edges of a bulk crystal in our DFT code (22 atoms): 9 s on 16 vCPUs (AMD EPYC).", "HSE06 band edges of a bulk crystal in our DFT code (22 atoms): 91 s on 60 vCPUs (AMD EPYC).", "r²SCAN+rVV10 potentials and edges of a bulk crystal in our DFT code (5 atoms): 8 s on 16 vCPUs (AMD EPYC).", "HSE06 band edges of a bulk crystal in our DFT code (5 atoms): 6 s on 16 vCPUs (AMD EPYC).", "r²SCAN+rVV10 relaxation of a slab in our DFT code, 3 runs (132 to 237 atoms): 351 to 4,148 s each on 16 vCPUs (AMD EPYC, Intel Xeon).", "r²SCAN+rVV10 single point of a slab in our DFT code, 2 runs (132 to 237 atoms): 313 to 2,801 s each on 16 vCPUs (AMD EPYC).", "r²SCAN+rVV10 relaxation of a slab in our DFT code (105 atoms): 155 s on 16 vCPUs (AMD EPYC).", "r²SCAN+rVV10 single point of a slab in our DFT code (105 atoms): 118 s on 16 vCPUs (Intel Xeon)."]}